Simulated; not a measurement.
{"film": "amorphous In–Si oxide (In:Si = 14:1)", "defect": "an oxygen vacancy", "series": "Oxygen vacancies in amorphous In–Si oxide (In:Si = 14:1), from site to site", "method": "Plane-wave PAW DFT in our DFT code, at the one k-point (¼, ¼, ¼) and at the film's own fixed lattice. r²SCAN found the structures, with the middle of a smooth cutoff at 330 eV in the searches and then at 540 eV. HSE06, DD-PBE0 and HISS are single points at those structures, at 510 eV. DD-PBE0 has 1/ε∞ = 0.252 of exact exchange, by the film's calculated ε∞, and HISS is a double range-separated hybrid. An even number of electrons was relaxed without spin, and then tested for a lower magnetic state in r²SCAN, but in the hybrids only at saddles with a narrow gap. \"HSE06, relaxed\" is no single point, but has each structure converged again in HSE06. At each charge DFT relaxed starting structures about the site, and for a full shell that stayed there a learned potential proposed more. The lowest form at the site was taken, which needn't be the lowest in the cell. Where hops were searched, it then settled, step by step, into any lower minimum that it reaches with its electrons kept, either over less than 0.2 eV or, if that minimum is no hop away, by a way no higher than its lowest hop. Values are for the settled form unless they say otherwise. A vacancy lies at that O site of the perfect film which is left over when all O are matched to those by the least movement, so it can move while trapped electrons stay on some of the same metals. An ionised one often settles at another site, and its main level then includes that move. Annealing, which wasn't done, would let an ionised one find lower sites and the glass close up further about it, and so raise its levels. Where no other start held two electrons, some moved metals or an O by 1 to 3 Å to make room for them, and how fast such a form arises is unknown. A hop moves an O or H by over 1.5 Å to another site, or changes what an H is bonded to. It keeps any trapped electrons at every minimum and saddle on its way, and in r²SCAN has a barrier back of at least 0.15 eV. Its barrier is r²SCAN's highest saddle over the start, with no zero-point energy or correction for images. Where it has several, those within 0.1 eV of that one were tested too, and some lower ones, as where its prefactor is large. Its rate adds the waiting time over any of them that lengthens the wait by a quarter or more in some method. An untested one may still be the slowest. A rate is along that one way, and counts no time in any minimum but the start. A hop's end may fall further. A single hop may be undone, so these aren't the activation energies of diffusion. Climbing-image nudged elastic bands (NEBs) ran towards the likeliest neighbouring minima. A saddle was sought at each hump, and any that converged was relaxed down both sides, until saddles, or NEBs with no hump, joined the two ends, or a few rounds had run. The lowest hops found are given, with each sort of end in turn. Rates are from harmonic transition-state theory with quantum modes and no thermal expansion, times Skodje and Truhlar's tunnelling factor for a parabolic barrier. A prefactor is one saddle's rate divided by exp(−barrier/kT), so it includes the zero-point energy, which the barrier leaves out. Every method's rate has r²SCAN's prefactor, in which any other mode within 15 cm⁻¹ of zero counts as 15. The modes are the whole cell's, at the lower cutoff. Structures and charges are r²SCAN's. A metal counts as bonded to O and to H within 2.65 and 2.45 Å for In and 2.15 and 1.95 Å for Si. A bond to O is broken or made if it passes that by 0.15 Å on both sides. Coordinates are in Å from the O, the vacant site, the H or the middle of two H.", "film's_making": "The film is modelled by 6 cubic and periodic cells of 152 atoms, with no surface and no hydrogen of their own. They're fully oxidised (In at +3, Si at +4), so no cation dopes them, and they have no carriers. A learned potential cooled each from a melt, at 30 K/ps from 1,900 to 700 K, at no pressure. Its cations began mixed at random, and cells so small can't show whether they would separate. 1 more of this film's cells was dropped for beginning to crystallise. r²SCAN relaxed the cells to zero pressure, though a cube keeps a shear stress, mostly of 1 to 2 GPa, and aged them: it put a vacancy (neutral, and +2) or a proton at each O, or a hydride beside each metal atom, relaxed, undid that and relaxed again, and kept forms that were over 0.04 eV lower with no O–O or metal–metal bond. A wider search can still find lower ones. A sputtered or ALD film isn't made so, and its structure may differ.", "known_errors": "A random sample of defects was repeated, across some tens of amorphous oxides of In or Sn with various other cations. At the same structures, 55 r²SCAN barriers differed in VASP by 0.04 eV (root mean square; 5% of their mean). Against the RPA at the same structures, 227 barriers differed by 14% of their mean in r²SCAN, 8% in HSE06, 7% in DD-PBE0 and 18% in HISS (root mean squares). On average r²SCAN's were 7% lower, and HISS's 7% higher. The following tests are of the same methods in amorphous In–Ga–Zn oxides, and not in this film. At 34 sites r²SCAN's search was repeated with twice the effort and another seed. Of their 50 lowest barriers, 37 stayed within 0.05 eV. The rest moved by a median of 24%, and three several-fold, mostly as the defect began in another form. At the full cutoff and with opposite finite differences, 12 hops' r²SCAN prefactors moved by 0.08 of a decade (root mean square; 20%), but the harmonic approximation itself wasn't tested. Converged again in cells eight times as large, in r²SCAN at the lower cutoff, 61 barriers moved by 0.10 eV (root mean square; 12% of their mean), and most where the defect rearranges the film widely. Nine more had saddles whose filled level lay over r²SCAN's conduction edge or within 0.3 eV of it, and at least four of those ionised. Even with their electrons kept at the defect, the nine fell by 25% on average (17% in HSE06 at those structures), and two by over 75%. ", "lab_check": "Nothing that this method gives for defects in this film has been checked against measurements. Against six measured amorphous oxides with Sn or Mg, HSE06's gaps were on average 31% too narrow, and HISS's and DD-PBE0's 12 and 15% off (root mean squares). What follows is of the same method in oxides of In, Ga and Zn alone. We found no measured barrier or rate that is known to be this defect's, so these values are unchecked. Models of films' anneals and transistors' drift that were built on like calculations have missed their tests against measurements.", "cell": {"atoms": "In56 Si4 O92", "side_Å": 12.58, "film's_density_g/cm³": 6.66}, "site": "cell 4, site 142 (In4), an O that was chosen at random, apart from its cell's others", "charges": [{"charge": "+2", "start": {"vacant_O_site_in_the_perfect_film": {"its_metals_(and_how_many_O_each_has)": "In at 2.19 Å (6 O), In at 2.20 Å (6 O), In at 2.27 Å (6 O), In at 2.37 Å (6 O)", "Bader_charge_e": -1.28, "electron's_potential_energy_over_the_mean_at_O_eV": 0.26}}, "search": "14 relaxations at neighbouring places, 36 NEBs and 35 saddles", "hops": [{"hop": "the vacancy moves", "saddles_on_the_way": 2, "at_the_highest": "a rearrangement on the way", "film's_change": {"furthest_move": "O by 3.58 Å", "move_over_0.5_Å": "10 O and 2 In", "bonds_broken": "5 In–O", "bonds_made": "5 In–O"}, "saddle": {"its_unstable_mode_moves_most": "O", "moving_O's_metals": "In at 2.06 Å (5 O), In at 2.14 Å (6 O), In at 2.28 Å (6 O)", "atoms_within_3.5_Å_of_the_moving_O_xyz": "O 0.00 0.00 0.00; In 0.12 -0.84 -1.87; In 0.00 -0.33 2.12; In -0.16 2.19 0.61; O 1.41 1.37 1.92; O -1.10 0.98 -2.37; O -1.24 1.44 2.32; O 1.27 -2.04 1.91; In 2.46 -1.93 0.21; O 1.19 -2.73 -1.27; O -1.54 -1.82 2.33; In -2.72 -1.88 0.51; O 1.00 3.10 -0.88", "imaginary_wavenumber_cm⁻¹": 36}, "end": {"metals_about_the_emptied_site": "In4"}, "end_over_the_start_eV": {"r²SCAN": -0.34, "HSE06": -0.24, "DD-PBE0": -0.24, "HISS": -0.12, "HSE06, relaxed": -0.26}, "barrier_eV": {"r²SCAN": 0.34, "HSE06": 0.37, "DD-PBE0": 0.37, "HISS": 0.4}, "barrier's_range_across_methods": {"eV": 0.07, "percent_of_their_mean": 18}, "zero-point_change_eV": -0.01, "other_saddles_that_slow_it": [{"over_r²SCAN's_highest_eV": {"r²SCAN": -0.04, "HSE06": -0.02, "DD-PBE0": -0.02, "HISS": 0.03}, "imaginary_wavenumber_cm⁻¹": 101, "zero-point_change_eV": -0.01, "prefactor_THz": {"100 °C": 2.4, "250 °C": 2.2, "400 °C": 2.2}}], "rates": {"100 °C": {"prefactor_THz": 3.7, "log10_of_the_rate_per_second": {"r²SCAN": 7.8, "HSE06": 7.3, "DD-PBE0": 7.3, "HISS": 6.4}, "range_in_decades": 1.5}, "250 °C": {"prefactor_THz": 3.6, "log10_of_the_rate_per_second": {"r²SCAN": 9.1, "HSE06": 8.7, "DD-PBE0": 8.7, "HISS": 8.0}, "range_in_decades": 1.0}, "400 °C": {"prefactor_THz": 3.5, "log10_of_the_rate_per_second": {"r²SCAN": 9.8, "HSE06": 9.5, "DD-PBE0": 9.5, "HISS": 8.9}, "range_in_decades": 0.8}}, "notes": ["At the saddle, a run in relaxed HSE06 failed.", "Its rates count the other saddle given too, while the barrier and the prefactor beside them are those of r²SCAN's highest alone. A height over it is from single points at both saddles, as the search left them, with spin tested only at a narrow gap."]}, {"hop": "the vacancy moves", "saddles_on_the_way": 2, "film's_change": {"furthest_move": "O by 2.62 Å", "move_over_0.5_Å": "3 O and 2 In", "bonds_broken": "3 In–O", "bonds_made": "5 In–O"}, "saddle": {"its_unstable_mode_moves_most": "O", "moving_O's_metals": "In at 2.06 Å (5 O), In at 2.08 Å (5 O)", "atoms_within_3.5_Å_of_the_moving_O_xyz": "O 0.00 0.00 0.00; In -1.61 -0.18 1.27; In 0.18 1.45 -1.48; In 2.58 0.18 0.57; O 2.21 1.33 -1.19; O -0.70 -2.14 1.85; O 1.97 -1.59 1.52; O 0.27 2.96 0.02; In -1.70 -1.72 -1.86; O -2.81 -1.21 -0.12; O -0.33 -3.09 -1.03; O -1.84 2.21 -1.75; O -2.89 1.60 0.76; In 0.96 -3.25 0.70", "imaginary_wavenumber_cm⁻¹": 106}, "end": {"metals_about_the_emptied_site": "In3"}, "end_over_the_start_eV": {"r²SCAN": -0.36, "HSE06": -0.43, "DD-PBE0": -0.43, "HISS": -0.53, "HSE06, relaxed": -0.41}, "barrier_eV": {"r²SCAN": 0.51, "HSE06": 0.52, "DD-PBE0": 0.52, "HISS": 0.57, "HSE06, relaxed": 0.53}, "barrier's_range_across_methods": {"eV": 0.05, "percent_of_their_mean": 10}, "zero-point_change_eV": 0.0, "rates": {"100 °C": {"prefactor_THz": 5.3, "log10_of_the_rate_per_second": {"r²SCAN": 5.8, "HSE06": 5.8, "DD-PBE0": 5.7, "HISS": 5.1, "HSE06, relaxed": 5.6}, "range_in_decades": 0.7}, "250 °C": {"prefactor_THz": 5.6, "log10_of_the_rate_per_second": {"r²SCAN": 7.8, "HSE06": 7.8, "DD-PBE0": 7.8, "HISS": 7.3, "HSE06, relaxed": 7.7}, "range_in_decades": 0.5}, "400 °C": {"prefactor_THz": 5.8, "log10_of_the_rate_per_second": {"r²SCAN": 8.9, "HSE06": 8.9, "DD-PBE0": 8.9, "HISS": 8.5, "HSE06, relaxed": 8.8}, "range_in_decades": 0.4}}}, {"hop": "the vacancy moves", "saddles_on_the_way": 3, "film's_change": {"furthest_move": "O by 2.94 Å", "move_over_0.5_Å": "5 O and 2 In", "bonds_broken": "9 In–O", "bonds_made": "9 In–O"}, "saddle": {"its_unstable_mode_moves_most": "O", "moving_O's_metals": "In at 1.98 Å (5 O), In at 1.98 Å (5 O)", "atoms_within_3.5_Å_of_the_moving_O_xyz": "O 0.00 0.00 0.00; In -0.95 1.73 -0.02; In 0.62 -1.25 -1.40; O -0.67 -1.11 2.31; O -0.44 1.73 2.16; O 2.28 -1.87 0.18; Si -1.05 0.38 2.86; O -0.11 -3.05 -0.53; O 0.00 -0.17 -3.12; O -1.90 1.61 -2.01; O 0.28 3.11 -1.05; In 3.05 -0.32 1.39; In -1.43 -2.78 1.30", "imaginary_wavenumber_cm⁻¹": 125}, "end": {"metals_about_the_emptied_site": "In3"}, "end_over_the_start_eV": {"r²SCAN": -0.34, "HSE06": -0.24, "DD-PBE0": -0.24, "HISS": -0.14, "HSE06, relaxed": -0.23}, "barrier_eV": {"r²SCAN": 0.65, "HSE06": 0.56, "DD-PBE0": 0.56, "HISS": 0.52, "HSE06, relaxed": 0.57}, "barrier's_range_across_methods": {"eV": 0.13, "percent_of_their_mean": 23}, "zero-point_change_eV": 0.04, "rates": {"100 °C": {"prefactor_THz": 1.0, "log10_of_the_rate_per_second": {"r²SCAN": 3.3, "HSE06": 4.4, "DD-PBE0": 4.4, "HISS": 5.0, "HSE06, relaxed": 4.3}, "range_in_decades": 1.7}, "250 °C": {"prefactor_THz": 1.3, "log10_of_the_rate_per_second": {"r²SCAN": 5.9, "HSE06": 6.7, "DD-PBE0": 6.7, "HISS": 7.1, "HSE06, relaxed": 6.6}, "range_in_decades": 1.2}, "400 °C": {"prefactor_THz": 1.4, "log10_of_the_rate_per_second": {"r²SCAN": 7.3, "HSE06": 7.9, "DD-PBE0": 7.9, "HISS": 8.3, "HSE06, relaxed": 7.9}, "range_in_decades": 1.0}}}]}], "note_on_the_runs": "A run of rough relaxations has up to four, with the time of all and the steps of the longest.", "run_times": ["rough r²SCAN relaxations of a search, in our DFT code, 4 runs (151 atoms): 394 to 1,365 s each on 4 vCPUs (Intel Xeon).", "rough r²SCAN bands, with their saddles and descents, in our DFT code, 36 runs (151 atoms): 211 to 4,386 s each on 4 vCPUs (AMD EPYC, Intel Xeon).", "r²SCAN saddle search and single point, in our DFT code, 3 runs (151 atoms): 350 to 399 s each on 8 vCPUs (Intel Xeon).", "single points in HSE06, DD-PBE0, HISS, with the search for lower states, in our DFT code, 6 runs (151 atoms): 35 to 69 s each on one H100.", "r²SCAN relaxation and single point, in our DFT code, 3 runs (151 atoms): 253 to 546 s each on 8 vCPUs (Intel Xeon).", "HSE06 relaxation and single point, in our DFT code, 3 runs (151 atoms): 23 to 26 s each on one H100.", "the whole cell's rough r²SCAN force constants, by finite differences, in our DFT code, 5 runs (151 atoms): 133 to 155 s each on one H100.", "HSE06 saddle search and single point, in our DFT code, 2 runs (151 atoms): 31 to 33 s each on one H100.", "single points in r²SCAN, HSE06, DD-PBE0, HISS, with the search for lower states, in our DFT code, 2 runs (151 atoms): 54 to 57 s each on one H100."]}